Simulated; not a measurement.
{"formula": "Sr6CuRu2O12", "space_group": "C2/m", "property": "magnetic ground state among collinear orders", "method": {"name": "r²SCAN", "program": "dft", "known_error": "On insulators without a U in our tests, it told rightly whether a magnet has a net moment or is an antiferromagnet in 124 of 135, missed measured ordered moments by 0.4 μB on average, and gave an order to 9 of 22 that really have none. Its competing phases and elements may have used one too. Put on one zero, their energies agreed within 0.13 meV per atom in nine of ten, but about one magnetic run in fifty ended in another state."}, "notes": ["The moments are spins alone, and a site's is that within a sphere whose radius is about 0.4 of its atom's shortest bond. That holds only a third to three quarters of a 4d or 5d ion's spin.", "A label such as O2 counts that element's sites, in the structure's order."], "caution": "Some of these results are doubtful; see the notes after them.", "values": {"magnetic_order": "antiferromagnetic", "kind_of_order_is_decided_in_this_method": true, "net_moment_μB_per_formula_unit": 0.0, "site_moments_μB": {"Cu": [0.66, -0.66], "Ru": [1.44, -1.44], "O2": [0.13, -0.13], "O3": [0.09, -0.09], "O4": [0.09, -0.09], "O5": [0.18, -0.18]}, "list_of_orders": [{"order": "the ground state's order (spins opposed in none of the Cu–Ru pairs at 3.94 Å, all of the Ru–Ru pairs at 3.98 Å, all at 6.78 Å and none at 6.82 Å)", "energy_meV_per_magnetic_atom": -49}, {"order": "spins opposed in none of the Cu–Ru pairs at 3.94 Å, all of the Ru–Ru pairs at 3.98 Å, none at 6.78 Å and all at 6.82 Å", "energy_meV_per_magnetic_atom": -48}, {"order": "spins opposed in half of the Cu–Ru pairs at 3.94 Å, all of the Ru–Ru pairs at 3.98 Å, all at 6.78 Å and all at 6.82 Å", "energy_meV_per_magnetic_atom": -38}, {"order": "spins opposed in all of the Cu–Ru pairs at 3.94 Å, all of the Ru–Ru pairs at 3.98 Å, none at 6.78 Å and all at 6.82 Å", "energy_meV_per_magnetic_atom": -22}, {"order": "parallel spins", "energy_meV_per_magnetic_atom": 0}, {"order": "Cu opposed to Ru (spins opposed in all of the Cu–Ru pairs at 3.94 Å, none of the Ru–Ru pairs at 3.98 Å, none at 6.78 Å and none at 6.82 Å)", "energy_meV_per_magnetic_atom": 29}]}, "structure": {"cell": {"a": 16.701, "b": 5.567, "c": 6.819, "beta": 114.04}, "sites": [["Sr", "4i", 0.113, 0, 0.709], ["Sr", "4i", 0.2083, 0, 0.2877], ["Sr", "4i", 0.4522, 0, 0.7166], ["Cu", "2a", 0, 0, 0], ["Ru", "4i", 0.3334, 0, 0.0013], ["O", "4e", 0.25, 0.25, 0], ["O", "4i", 0.0536, 0, 0.3208], ["O", "4i", 0.2791, 0, 0.6807], ["O", "4i", 0.3854, 0, 0.3205], ["O", "8j", 0.0873, 0.2601, -0.0005]], "relaxed_in": "r²SCAN", "starting_structure": "a guess, made by putting other elements into another crystal's structure, and relaxing or resizing it with learned potentials"}, "ground_state": {"method": "r²SCAN", "program": "dft", "energy_above_hull_meV_per_atom": 0}, "notes_on_the_results": {"notes": ["By their coarse meshes of k-points, the list's energies can be several meV off.", "Spins are opposed in all of the Ru–Ru pairs at 3.93 Å and in none of the Cu–Ru pairs at 3.94 Å. The pairs that O bridges at over 140° are Ru–O–Ru at 3.93 Å (180°), all opposed; and Cu–O–Ru at 3.94 Å (180°), all parallel.", "This is the lowest state found from 14 collinear starts. The list's distances and energies, per Cu or Ru atom, are from rougher runs with fewer k-points, on the structure relaxed from parallel spins. With the two compared states relaxed and with the full k-points, this state lies 55 meV per Cu or Ru atom below parallel spins. The list leaves out further states, from −22 up.", "Without a U, the gap in r²SCAN of a compound with moments on an open d shell can be several times too narrow.", "The ground state leaves out spin–orbit coupling, which is strong on Ru, and can change or remove the moments, and with them the order and any gap."]}}